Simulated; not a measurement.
{"formula": "NbVAs", "space_group": "Pnma", "property": "plasma frequency and Fermi velocity", "method": {"name": "r²SCAN", "program": "The DFT code and BoltzTraP2 26.3.1", "known_error": "In our tests on 28 metals, its plasma frequencies missed the measured ones by 13% in the median and were mostly too high, most of all in the magnets Fe and FeSn, at 1.7 and 2.6 times the measured."}, "notes": ["BoltzTraP2 interpolated the bands from 1330 irreducible k-points. The sums over the Fermi surface are at 300 K, without spin–orbit coupling. The plasma frequency is Drude's, unscreened. All electrons are taken to have one mean free path λ, which isn't calculated. Correlations that make electrons heavier are left out."], "values": {"plasma_frequency_eV": 3.75, "rms_fermi_velocity_1e5_m_per_s": 3.68, "resistivity_times_mean_free_path_1e-16_ohm_m2": 13.6, "lowest_plasma_frequency_eV": 3.52, "highest_plasma_frequency_eV": 4.15, "resistivity_times_mean_free_path_along_best_axis_1e-16_ohm_m2": 11.2, "resistivity_times_mean_free_path_along_worst_axis_1e-16_ohm_m2": 15.8}, "structure": {"cell": {"a": 6.582, "b": 3.491, "c": 7.924}, "sites": [["Nb", "4c", 0.0446, 0.25, 0.1653], ["V", "4c", 0.1327, 0.25, 0.5575], ["As", "4c", 0.2561, 0.25, 0.8597]], "relaxed_in": "r²SCAN", "starting_structure": "a guess, made by putting other elements into another crystal's structure, and relaxing or resizing it with learned potentials"}, "ground_state": {"method": "r²SCAN", "program": "dft", "energy_above_hull_meV_per_atom": 0, "magnetic_order": "none"}, "notes_on_the_results": {"notes": ["The plasma frequency is 4.15 eV along a, 3.56 along b and 3.52 along c, with a root mean square of 3.75. On their own k-mesh, these sums have 0.60 states per eV and atom at the Fermi level.", "The resistivity times λ is 11.2 × 10⁻¹⁶ Ω m² along a, 14.9 along b and 15.8 along c, with a harmonic mean of 13.6."]}, "run_times": {"this_property": ["r²SCAN single point with band energies, 7 runs (12 atoms, 270 k-points): from 12 s (bands at 84 k-points) to 46 s (bands at 1,330 k-points) on 16 vCPUs (AMD EPYC), summing to 2.4 min.", "BoltzTraP2, band interpolation and Boltzmann transport, 4 runs (12 atoms, 8 bands): from 3 s (84 irreducible k-points) to 10 s (1,330 irreducible k-points) on 4 vCPUs (Intel Xeon), summing to 19 s.", "Together these used 40 vCPU-minutes."]}}